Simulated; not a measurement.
{"formula": "Fr4CuSi2O7", "space_group": "P-1", "property": "Bader charges", "method": {"name": "r²SCAN, with Bader's analysis of the density", "program": "our DFT code", "known_error": "In our tests on over 100 crystals, our DFT code's and VASP's mean charges of an element differed by 0.01 e in the median, and by about 0.3 e at most, in perchlorates, where our DFT code's match a calculation with all the electrons."}, "notes": ["Sites are numbered by element in the order of the structure's list, and are given only where an element's atoms differ by 0.05 e or more.", "A Bader charge is not an oxidation state: in a salt it's usually smaller, and in an alloy it also counts how the atoms share the space.", "Our own script averages the atoms' charges, and gives any maximum of the density on a bond between two like atoms of a non-metal or metalloid to those atoms.", "The values leave out spin–orbit coupling.", "The remaining notes are on the crystal's structure and ground state.", "Nearly all the compounds of Fr from which the hull is built are copies of like elements' compounds, so a missing competing phase is likelier than usual.", "r²SCAN can choose the wrong magnetic order, or give one to a crystal that really has none."], "caution": "The crystal's structure or ground state is in some doubt; see the notes after the results.", "structure": {"cell": {"a": 6.621, "b": 7.708, "c": 7.524, "alpha": 105.98, "beta": 109.27, "gamma": 110.32}, "sites": [["Fr", "2i", 0.2818, 0.7659, 0.7289], ["Fr", "2i", 0.3927, 0.6209, 0.226], ["Cu", "1a", 0, 0, 0], ["Si", "2i", 0.0094, 0.1323, 0.7213], ["O", "1b", 0, 0, 0.5], ["O", "2i", 0.0395, 0.3506, 0.7326], ["O", "2i", 0.2247, 0.0075, 0.2558], ["O", "2i", 0.2336, 0.1508, 0.9205]], "relaxed_in": "r²SCAN", "starting_structure": "a guess, made by putting other elements into another crystal's structure, with its cell estimated from like compounds, by learned potentials and a fit to DFT's volumes"}, "values": {"mean_charges_e": {"Fr": 0.87, "Cu": 1.05, "Si": 3.29, "O": -1.59}, "charges_of_unlike_sites_e": {"O1": -1.72, "O2": -1.65, "O3": -1.52, "O4": -1.53}, "mean_basin_volumes_Å3": {"Fr": 39.8, "Cu": 14.2, "Si": 2.9, "O": 17.7}}, "ground_state": {"method": "r²SCAN", "program": "our DFT code", "energy_above_hull_meV_per_atom": 0, "magnetic_order": "antiferromagnetic"}, "notes_on_the_results": {"notes": ["The remaining notes are on the crystal's structure and ground state.", "Without a U, the gap in r²SCAN of a compound with moments on an open d shell can be several times too narrow."]}, "run_times": {"this_property": ["Our DFT code, r²SCAN single point with Bader charges (28 atoms, 80 k-points, spin-polarised): 1.8 min on 16 vCPUs (Intel Xeon)."]}}